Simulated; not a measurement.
{"series": "Selective deposition: Ru(EtCp)₂ [bis(ethylcyclopentadienyl)ruthenium] on a layer of ethanedithiol [1,2-ethanedithiol] on each surface", "what_changes": "the surface", "about": "These values are gathered from the members' own records, and the series may have further members that aren't given here. A pair of members is compared in the methods that have both. The methods disagree on it if two put it in opposite orders, each by more than any stated margin, and it's otherwise too close to tell if one is within that margin. Signs are counted likewise. A percentage is null where the mean size is within the margin. Agreement between methods doesn't show that they're right.", "quantities": [{"quantity": "the whole precursor's adsorption energy on the full layer, in eV", "methods_and_checks": ["Plane-wave PAW DFT on slabs in the DFT code. Learned potentials proposed the structures, r²SCAN+rVV10 converged them, and any other method is a single point on those. Energies have no zero-point terms. Each member has the fastest of its searched reactions, by transition-state theory at 250 °C and 10 Pa, so the sort can change along the series. A product can fall back until its by-product leaves, or until a further step uses it up, which is assumed to take a second. An H atom that splits off an arriving molecule on a metal is assumed not to return. The layer is one packing in a small periodic cell, on an ideal slab, and a missing molecule repeats in every cell. A real layer has a range of gaps, and boundaries and dirt, and can spread aside to make room. A co-reactant can also change it, as by hydrolysing a silane's remaining ligands. So these numbers don't say whether a real film grows. No barrier in a layer has been checked against a measurement. Forty cases on layers were searched again, from another seed and with twice the effort. In r²SCAN+rVV10, 76 bound states moved by 0.06 eV on average (5% of the binding), and three were lower by 0.2 to 0.9 eV. 126 reactions' tops moved by 0.15 eV (13% of their mean distance from the gas's level): 12 were lower by 0.2 to 1.3 eV, and 14 higher by 0.2 to 1.0. So the fastest rate at 250 °C moved over a hundredfold on 17 of 75 faces. Both searches share their potentials and their rules for sites, and can miss the same path. These are calculated steps on ideal slabs, and no forecast of whether or where a film grows, even where the methods agree. A rule that we built on such steps called 22 of 50 published cases of selective deposition rightly (44%), where always saying “no selectivity” gets 25."], "members": [{"member": "bare Cu(111)", "r²SCAN+rVV10": -0.74, "rev-vdW-DF2": -0.65, "optB88-vdW": -0.88}, {"member": "bare Ru(0001)", "r²SCAN+rVV10": -0.79, "rev-vdW-DF2": -0.66, "optB88-vdW": -0.89}, {"member": "bare TiN(100)", "r²SCAN+rVV10": -0.87, "rev-vdW-DF2": -0.79, "optB88-vdW": -1.06}]}, {"quantity": "the energy of the fastest reaction's top on the full layer, from the reactants, in eV"}, {"quantity": "the whole precursor's adsorption energy on the layer with one molecule missing, in eV", "methods_and_checks": ["Plane-wave PAW DFT on slabs in the DFT code. Learned potentials proposed the structures, r²SCAN+rVV10 converged them, and any other method is a single point on those. Energies have no zero-point terms. Each member has the fastest of its searched reactions, by transition-state theory at 250 °C and 10 Pa, so the sort can change along the series. A product can fall back until its by-product leaves, or until a further step uses it up, which is assumed to take a second. An H atom that splits off an arriving molecule on a metal is assumed not to return. The layer is one packing in a small periodic cell, on an ideal slab, and a missing molecule repeats in every cell. A real layer has a range of gaps, and boundaries and dirt, and can spread aside to make room. A co-reactant can also change it, as by hydrolysing a silane's remaining ligands. So these numbers don't say whether a real film grows. No barrier in a layer has been checked against a measurement. Forty cases on layers were searched again, from another seed and with twice the effort. In r²SCAN+rVV10, 76 bound states moved by 0.06 eV on average (5% of the binding), and three were lower by 0.2 to 0.9 eV. 126 reactions' tops moved by 0.15 eV (13% of their mean distance from the gas's level): 12 were lower by 0.2 to 1.3 eV, and 14 higher by 0.2 to 1.0. So the fastest rate at 250 °C moved over a hundredfold on 17 of 75 faces. Both searches share their potentials and their rules for sites, and can miss the same path. These are calculated steps on ideal slabs, and no forecast of whether or where a film grows, even where the methods agree. A rule that we built on such steps called 22 of 50 published cases of selective deposition rightly (44%), where always saying “no selectivity” gets 25."], "members": [{"member": "bare Cu(111)", "r²SCAN+rVV10": -0.83, "rev-vdW-DF2": -0.75, "optB88-vdW": -1.05}, {"member": "bare Ru(0001)", "r²SCAN+rVV10": -1.24, "rev-vdW-DF2": -1.07, "optB88-vdW": -1.41}, {"member": "bare TiN(100)", "r²SCAN+rVV10": -1.25, "rev-vdW-DF2": -1.04, "optB88-vdW": -1.39}]}, {"quantity": "the energy of the fastest reaction's top on the layer with one molecule missing, from the reactants, in eV"}]}